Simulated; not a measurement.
{"formula": "Sr9As4S15", "space_group": "R3m", "property": "surface energy and band edges", "of": {"face": "(1 1 -2 0)", "terminations": ["half a plane of S, with Sr at 0.30 Å beneath it as cut", "half a plane of S, with As at 0.21 Å, S at 0.72 Å and 2 Sr at 1.70 Å beneath it as cut"]}, "method": {"name": "r²SCAN+rVV10 on a slab", "program": "dft"}, "notes": ["The cut leaves half of one plane on each side, and a face that ends in a whole plane can have very different values.", "The cut breaks 12.6 Sr–S (2.94 to 3.18 Å) and 2.5 As–S (2.27 Å) bonds per nm², for the two new faces together.", "The slab's two sides differ, so its energy and stress are their means, and any pair of numbers is in the order of the terminations.", "The slab is bare and stoichiometric. A learned potential (PET-OMat) chose its cut and starting positions, from which r²SCAN+rVV10 relaxed it, with its middle held.", "The remaining notes are on the crystal's structure and ground state.", "The gap in r²SCAN+rVV10 is typically 20 to 30% too narrow, by our tests."], "caution": "Some of these results are doubtful; see the notes after them.", "values": {"mean_surface_energy_J_per_m2": null, "ionisation_energy_eV": null, "electron_affinity_eV": null}, "structure": {"cell": {"a": 18.093, "c": 7.6}, "sites": [["Sr", "9b", 0.0844, 0.9156, 0], ["Sr", "18c", 0.1065, 0.4221, 0.1534], ["As", "3a", 0, 0, 0.5822], ["As", "9b", 0.1923, 0.8077, 0.7145], ["S", "9b", 0.146, 0.854, 0.3019], ["S", "9b", 0.2522, 0.7478, 0.891], ["S", "9b", 0.2694, 0.7306, 0.3888], ["S", "18c", 0.0264, 0.4197, 0.5011]], "relaxed_in": "r²SCAN+rVV10", "starting_structure": "a guess, made by putting other elements into another crystal's structure, and relaxing or resizing it with learned potentials", "slab": {"atoms": 84, "thickness_A": 27.1, "surface_cell": {"a": 7.6, "b": 10.75, "gamma": 76.4}}}, "ground_state": {"method": "r²SCAN+rVV10", "program": "dft", "energy_above_hull_meV_per_atom": 0, "magnetic_order": "none"}, "notes_on_the_results": {"notes": ["More than 3.5 Å below the face, neighbouring atoms move 0.6 Å against each other as the slab relaxes, so it may no longer be a piece of this crystal. So its figures are unreliable, and none is given as a value."], "on_the_method": {"known_error": "None applies, since it gives no value."}}, "run_times": {"this_property": ["The learned potential PET-OMat, first guess at the structure, which DFT may not use (28 atoms): 13 s on 4 vCPUs (AMD EPYC).", "The learned potential PET-OMat, screening and relaxations of candidate slabs, 6 runs: from 90 s (at most 128 atoms, 1 face) to 6.3 min (at most 128 atoms, 12 faces) on 16 vCPUs (AMD EPYC), summing to 16 min.", "r²SCAN+rVV10 single point, 21 runs: from 26 s (28 atoms, 48 k-points) to 10 min (140 atoms, 24 k-points, cell with vacuum) on 16 vCPUs (AMD EPYC), summing to 54 min.", "r²SCAN+rVV10 single point, 5 runs (28 atoms): from 25 s (20 k-points) to 71 s (30 k-points) on 4 vCPUs, summing to 3.3 min.", "r²SCAN+rVV10 relaxation in a fixed cell, 2 runs (cell with vacuum): 67 s (56 atoms, 6 k-points, 10 steps) and 3.4 min (84 atoms, 9 k-points, 11 steps) on 16 vCPUs (AMD EPYC).", "r²SCAN+rVV10 single point with band energies (84 atoms, 12 k-points, bands at 17 k-points, cell with vacuum): 3.1 min on 16 vCPUs (AMD EPYC).", "r²SCAN+rVV10 single point with band energies (28 atoms, 3×3×3 k-mesh, bands at 1 k-point): 22 s on 4 vCPUs (AMD EPYC).", "HSE06 single point with band energies (28 atoms, 3×3×3 k-mesh, bands at 2 k-points): 51 s on 32 vCPUs (AMD EPYC).", "Together these used 22 vCPU-hours.", "These runs were for 8 cuts of its faces together."]}}